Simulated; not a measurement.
{"material": "P3₁21 BeF₂(10-11) on P2₁/c La₂SiO₅(010)", "family": "junctions of semiconductors and insulators", "design": {"substrate": "La2SiO5", "film": "BeF2", "fit": 1}, "method": "One abrupt interface between two stoichiometric slabs in vacuum, at 0 K, with the film strained to the substrate. Indices are on the axes of each space group's standard setting. Each crystal was relaxed beforehand in r²SCAN+rVV10 in VASP. The learned potential PET-MAD ranked its faces and endings, and with D3 chose the arrangement, and but for magnetic metals and some other magnets set the film's thinning and inner displacements and each slab's far face, which DFT holds as they are. r²SCAN+rVV10 in our DFT code (PAW, 480 eV, dipole correction) relaxed up to 6 Å on each side of the interface, and the same atoms of each slab alone, for up to three pairs of endings. The values are those of the pair with the highest work of separation less the cost of its two cuts, which is the potential's less what the bare slabs gain in DFT. Band edges are those of the unstrained bulk crystals in HSE06, plus any spin–orbit shift from r²SCAN in VASP, lined up by the atoms' potentials in each slab's middle, and followed to the interface along any field there.", "check_against_measurements": {"summary": "The valence offsets were compared with published measurements on 103 pairs, whatever face was measured, and the conduction offsets on 40, many of them derived from measured gaps. They were 0.91 and 0.93 eV off (root mean square). Half of the valence offsets were within 0.38 eV, but 19 missed by over 1 eV, and the worst by 3.9 eV. Sorted afterwards, those with a face that is said to be made neutral by a partly filled plane, or with a warning of a field, did no better than predicting no change, and those with a gap of over 6 eV were about 1.2 eV off. The work and the dipole are unchecked. About a fifth of the library was added after this comparison: most of its magnets, ordered alloys and semimetals, every crystal of over 24 atoms, and those with Pr, Nd or a noble gas.", "properties": {"valence offset": {"bar": "missed, with a mean error in a change of 0.92 eV, against a bar of 0.35 and 1.76 for predicting no change", "least_change_taken_as_resolved": "0.95 eV"}, "conduction offset": {"bar": "missed, with a mean error in a change of 0.70 eV, against a bar of 0.35 and 1.42 for predicting no change", "least_change_taken_as_resolved": "0.95 eV"}}}, "warnings": ["Only those faces of La₂SiO₅ that have small cells were tried, so it may have one of lower energy.", "Nothing tests how far the two crystals would react in time, or whether this interface could be grown. Other faces, endings or oxygen contents can give very different values."], "substrate": {"formula": "La2SiO5", "space_group": "P2_1/c", "lattice_lengths_A": [9.279, 7.502, 7.012], "face": "(010)", "cells_in_the_ending": 1, "outer_planes_before_relaxing": "O, La₂O₂ at 0.8 Å, SiO at 1.3 Å, O at 1.6 Å", "on_the_relaxed_bare_face": "each element's outermost atom lies at a depth of 0.0 Å for O, 0.9 Å for La and 1.2 Å for Si", "hse06_gap_eV": 6.24, "r2scan_rvv10_gap_without_spin_orbit_coupling_eV": 5.07, "spin_orbit_coupling_included": true, "bare_ionisation_energy_eV": 6.88, "bare_electron_affinity_eV": 0.64}, "film": {"formula": "BeF2", "space_group": "P3_121", "lattice_lengths_A": [4.613, 4.613, 5.093], "face": "(10-11)", "cells_in_the_ending": 1, "outer_planes_before_relaxing": "F, BeF₂ at 1.0 Å, BeF at 1.3 Å, BeF at 1.6 Å", "on_the_relaxed_bare_face": "each element's outermost atom lies at a depth of 0.0 Å for F and 1.0 Å for Be", "note": "The lattice lengths are the unstrained crystal's, and the bare levels the strained film's.", "hse06_gap_eV": 11.07, "r2scan_rvv10_gap_without_spin_orbit_coupling_eV": 9.47, "spin_orbit_coupling_included": false, "bare_ionisation_energy_eV": 12.9, "bare_electron_affinity_eV": 1.83}, "fit": "2 cells of BeF₂(10-11) on 1 of La₂SiO₅(010), with [11-2-3] along [001], in 61.7 Å² and 188 atoms; the film is strained by +2.8% and +0.4% in the plane and −0.3% along its normal", "values": {"valence_offset_eV": -5.24, "conduction_offset_eV": -0.42, "work_of_separation_J_per_m2": 1.21, "shortest_distance_across_A": 1.53, "interface_dipole_eV": 0.78, "alignment": "staggered (type II), with the lower conduction edge in BeF₂ and the higher valence edge in La₂SiO₅"}, "standard_errors": {}, "definitions": {"valence_offset_eV": "The film's valence edge less the substrate's.", "conduction_offset_eV": "The film's conduction edge less the substrate's.", "work_of_separation_J_per_m2": "The energy to part the interface into two relaxed slabs, with the film still strained.", "shortest_distance_across_A": "The shortest distance between an atom of the substrate and one of the film.", "interface_dipole_eV": "How far joining raises the film's levels against the substrate's, from where a common vacuum level puts them."}, "search": ["the learned potential PET-MAD, with D3's dispersion, relaxed 32 placings, and has a work of separation of 1.42 J/m² for this one", "La₂SiO₅ ends, before relaxing and in one cell of its face, in O, La₂O₂ at 0.8 Å, SiO at 1.3 Å, O at 1.6 Å", "BeF₂ ends, before relaxing and in one cell of its face, in F, BeF₂ at 1.0 Å, BeF at 1.3 Å, BeF at 1.6 Å", "BeF₂ is chiral, and the search may have laid it in either hand"], "other_endings": [], "bonding": "shortest distance across 1.53 Å (Be–O, the film's atom first); contacts within 1.17 times their covalent radii and 0.7 Å of both atoms' shortest: Be–O 1.6 per nm² at 1.53 Å, F–La 3.2 per nm² at 2.41–2.51 Å", "structure": {"cell_A": [[7.012, 0.0, 0.0], [-2.962, 8.794, 0.0], [0.0, 0.0, 51.2]], "symbols": "O La O O La Si O O O O Si La O O La O O La O O La Si O O O O Si La O O La O O La O O La Si O O O O Si La O O La O O La O O La Si O O O O Si La O O La O O La O O La Si O O O O Si La O O La O F Be F F Be F F Be F F Be F F Be F F Be F F Be F F Be F F Be F F Be F F Be F F Be F F Be F F Be F F Be F F Be F F Be F F Be F F Be F F Be F F Be F F Be F F Be F F Be F F Be F F Be F F Be F F Be F F Be F F Be F F Be F F Be F F Be F F Be F F Be F F Be F", "substrate_atoms": 80, "positions_from_the_learned_potential_A": [[-0.28, 3.74, 6.86], [0.92, 5.48, 7.91], [-0.18, 1.08, 7.65], [1.03, 7.81, 7.66], [-1.1, 8.63, 7.71], [-0.38, 2.65, 8.02], [-1.25, 6.3, 8.09], [3.27, 5.42, 8.45], [0.81, 3.13, 9.07], [5.29, 2.62, 9.01], [4.55, 6.11, 9.16], [5.16, 0.14, 9.34], [2.8, 0.94, 9.46], [4.35, 7.7, 9.58], [3.1, 3.39, 9.85], [4.91, 5.21, 10.46], [1.33, 5.25, 10.5], [-0.47, 3.4, 11.22], [0.95, 7.77, 11.36], [6.35, 1.0, 11.38], [1.57, 0.08, 11.41], [1.12, 6.2, 11.78], [1.72, 2.57, 11.83], [4.19, 3.19, 12.1], [-0.13, 5.59, 12.64], [2.35, 6.22, 12.89], [2.91, 2.63, 12.94], [2.44, 8.69, 13.29], [-2.3, 7.8, 13.31], [3.11, 1.05, 13.35], [4.55, 5.37, 13.51], [2.68, 3.58, 14.21], [-0.83, 3.58, 14.25], [1.04, 5.37, 14.95], [6.62, 1.05, 15.11], [1.2, 7.8, 15.16], [-1.06, 8.69, 15.17], [-0.59, 2.63, 15.52], [-1.16, 6.22, 15.58], [3.38, 5.59, 15.83], [0.67, 3.2, 16.39], [5.21, 2.58, 16.64], [4.64, 6.17, 16.69], [5.11, 0.1, 17.04], [2.85, 0.99, 17.06], [-2.57, 7.74, 17.1], [3.01, 3.42, 17.26], [4.88, 5.21, 17.96], [1.37, 5.21, 18.0], [-0.5, 3.42, 18.7], [0.94, 7.74, 18.86], [6.35, 0.99, 18.91], [1.61, 0.1, 18.92], [1.13, 6.17, 19.27], [1.7, 2.58, 19.33], [4.18, 3.2, 19.58], [-0.14, 5.59, 20.11], [2.34, 6.21, 20.38], [2.93, 2.6, 20.44], [2.47, 8.72, 20.87], [-2.3, 7.78, 20.78], [3.11, 1.03, 20.83], [4.53, 5.37, 21.03], [2.71, 3.56, 21.7], [-0.87, 3.62, 21.77], [0.98, 5.39, 22.39], [-0.29, 1.13, 22.58], [1.28, 7.81, 22.73], [-1.11, 8.7, 22.8], [-0.52, 2.69, 23.07], [-1.21, 6.19, 23.15], [3.3, 5.58, 23.25], [0.78, 3.38, 23.77], [5.28, 2.52, 24.14], [4.5, 6.24, 24.17], [5.09, 0.11, 24.61], [2.99, 1.03, 24.37], [4.27, 7.8, 24.46], [3.1, 3.3, 24.44], [4.56, 5.27, 25.46], [3.96, 0.32, 44.34], [1.33, 1.92, 43.01], [3.26, 8.09, 43.57], [-0.03, 2.45, 43.32], [1.76, 8.51, 43.28], [1.38, 0.45, 42.84], [2.52, 2.72, 42.77], [-2.48, 7.96, 42.78], [4.8, 0.55, 41.93], [4.26, 7.7, 41.27], [4.47, 0.49, 40.44], [0.83, 2.24, 40.41], [3.01, 0.98, 40.19], [-0.65, 2.61, 40.04], [1.57, 7.84, 39.88], [5.53, 1.35, 39.7], [2.21, 2.18, 39.65], [-2.16, 7.96, 38.83], [1.91, 2.02, 38.14], [-2.42, 7.89, 37.3], [3.94, 0.85, 37.25], [3.14, 8.35, 37.02], [2.47, 1.26, 36.92], [6.19, 2.04, 36.8], [1.6, 0.01, 36.61], [5.31, 0.78, 36.53], [2.45, 2.2, 35.7], [5.04, 0.66, 35.01], [2.19, 2.13, 34.17], [4.11, 8.28, 34.11], [0.74, 2.59, 33.89], [2.64, 8.69, 33.79], [2.3, 0.68, 33.67], [3.24, 3.05, 33.48], [-1.53, 8.21, 33.4], [5.58, 0.84, 32.56], [-1.81, 8.09, 31.88], [5.24, 0.72, 31.09], [1.65, 2.49, 31.11], [3.83, 1.23, 30.85], [0.29, 3.04, 30.67], [2.45, 8.13, 30.49], [6.33, 1.69, 30.11], [3.03, 2.47, 30.41], [-1.12, 8.22, 29.46], [2.63, 2.32, 28.93], [-1.52, 8.29, 27.96], [4.74, 1.1, 28.14], [6.98, 0.06, 28.0], [3.31, 1.67, 27.72], [-0.16, 2.47, 27.64], [2.43, 0.47, 27.27], [6.23, 1.32, 28.41], [3.53, 2.71, 26.68], [2.48, 4.72, 44.34], [-0.15, 6.32, 43.01], [4.74, 3.7, 43.57], [-1.51, 6.85, 43.32], [3.24, 4.11, 43.28], [-0.11, 4.85, 42.84], [1.04, 7.12, 42.77], [-1.0, 3.56, 42.78], [3.32, 4.95, 41.93], [5.74, 3.3, 41.27], [2.99, 4.88, 40.44], [-0.65, 6.64, 40.41], [1.53, 5.37, 40.19], [-2.14, 7.01, 40.04], [3.06, 3.44, 39.88], [4.05, 5.75, 39.7], [0.73, 6.58, 39.65], [-0.68, 3.56, 38.83], [0.43, 6.42, 38.14], [-0.94, 3.5, 37.3], [2.46, 5.25, 37.25], [4.62, 3.95, 37.02], [0.99, 5.66, 36.92], [4.71, 6.43, 36.8], [0.11, 4.41, 36.61], [3.83, 5.18, 36.53], [0.97, 6.6, 35.7], [3.56, 5.06, 35.01], [0.71, 6.53, 34.17], [5.59, 3.88, 34.11], [-0.75, 6.98, 33.89], [4.12, 4.3, 33.79], [0.82, 5.07, 33.67], [1.76, 7.44, 33.48], [-0.05, 3.82, 33.4], [4.1, 5.24, 32.56], [-0.33, 3.7, 31.88], [3.87, 5.18, 31.05], [0.27, 6.87, 31.01], [2.43, 5.64, 30.69], [-1.2, 7.29, 30.7], [3.95, 3.69, 30.58], [4.94, 6.06, 30.36], [1.59, 6.83, 30.21], [0.31, 4.0, 29.49], [1.28, 6.76, 28.69], [-0.07, 4.01, 27.97], [3.3, 5.71, 27.68], [-1.48, 4.56, 27.79], [1.84, 6.1, 27.38], [-1.53, 6.96, 27.24], [1.01, 4.75, 27.15], [4.71, 5.61, 26.97], [1.7, 7.01, 26.17]], "relaxed_positions_A": [[-0.28, 3.74, 6.86], [0.92, 5.48, 7.91], [-0.18, 1.08, 7.65], [1.03, 7.81, 7.66], [-1.1, 8.63, 7.71], [-0.38, 2.65, 8.02], [-1.25, 6.3, 8.09], [3.27, 5.42, 8.45], [0.81, 3.13, 9.07], [5.29, 2.62, 9.01], [4.55, 6.11, 9.16], [5.16, 0.14, 9.34], [2.8, 0.94, 9.46], [4.35, 7.7, 9.58], [3.1, 3.39, 9.85], [4.91, 5.21, 10.46], [1.33, 5.25, 10.5], [-0.47, 3.4, 11.22], [0.95, 7.77, 11.36], [6.35, 1.0, 11.38], [1.57, 0.08, 11.41], [1.12, 6.2, 11.78], [1.72, 2.57, 11.83], [4.19, 3.19, 12.1], [-0.13, 5.59, 12.64], [2.35, 6.22, 12.89], [2.91, 2.63, 12.94], [2.44, 8.69, 13.29], [-2.3, 7.8, 13.31], [3.11, 1.05, 13.35], [4.55, 5.37, 13.51], [2.68, 3.58, 14.21], [-0.83, 3.58, 14.25], [1.04, 5.37, 14.95], [6.62, 1.05, 15.11], [1.2, 7.8, 15.16], [-1.06, 8.69, 15.17], [-0.59, 2.63, 15.52], [-1.16, 6.22, 15.58], [3.38, 5.59, 15.83], [0.67, 3.2, 16.39], [5.21, 2.58, 16.64], [4.64, 6.17, 16.69], [5.11, 0.1, 17.04], [2.85, 0.99, 17.06], [-2.57, 7.74, 17.1], [3.01, 3.42, 17.26], [4.88, 5.21, 17.96], [1.37, 5.21, 18.0], [-0.5, 3.42, 18.7], [0.94, 7.74, 18.86], [6.35, 0.99, 18.91], [1.61, 0.1, 18.92], [1.13, 6.17, 19.27], [1.7, 2.58, 19.33], [4.18, 3.2, 19.58], [-0.14, 5.58, 20.12], [2.33, 6.21, 20.39], [2.93, 2.6, 20.44], [2.46, 8.72, 20.82], [-2.32, 7.78, 20.81], [3.11, 1.03, 20.86], [4.52, 5.38, 21.01], [2.73, 3.56, 21.71], [-0.9, 3.62, 21.85], [0.96, 5.37, 22.37], [-0.32, 1.11, 22.61], [1.25, 7.79, 22.73], [-1.11, 8.68, 22.79], [-0.51, 2.67, 23.11], [-1.23, 6.19, 23.18], [3.28, 5.6, 23.3], [0.81, 3.35, 23.79], [5.34, 2.49, 24.24], [4.49, 6.24, 24.21], [5.1, 0.08, 24.54], [3.0, 1.02, 24.38], [4.29, 7.8, 24.55], [3.14, 3.28, 24.37], [4.56, 5.28, 25.51], [3.95, 0.37, 44.39], [1.32, 1.96, 43.07], [3.25, 8.14, 43.62], [-0.04, 2.5, 43.37], [1.75, 8.55, 43.34], [1.37, 0.5, 42.9], [2.51, 2.77, 42.82], [-2.49, 8.0, 42.83], [4.79, 0.6, 41.99], [4.26, 7.74, 41.33], [4.46, 0.53, 40.5], [0.83, 2.28, 40.47], [3.0, 1.02, 40.24], [-0.66, 2.65, 40.1], [1.57, 7.89, 39.94], [5.52, 1.39, 39.75], [2.2, 2.22, 39.71], [-2.17, 8.0, 38.89], [1.9, 2.06, 38.2], [-2.43, 7.94, 37.36], [3.93, 0.89, 37.3], [3.13, 8.39, 37.08], [2.47, 1.31, 36.98], [6.18, 2.08, 36.86], [1.59, 0.05, 36.67], [5.3, 0.82, 36.59], [2.44, 2.24, 35.75], [5.03, 0.7, 35.07], [2.18, 2.18, 34.23], [4.1, 8.33, 34.17], [0.73, 2.63, 33.95], [2.63, 8.74, 33.85], [2.3, 0.72, 33.72], [3.24, 3.09, 33.54], [-1.54, 8.26, 33.45], [5.57, 0.88, 32.62], [-1.82, 8.14, 31.93], [5.29, 0.82, 31.11], [1.64, 2.54, 31.18], [3.85, 1.29, 30.92], [0.26, 3.04, 30.71], [2.47, 8.2, 30.55], [6.33, 1.76, 30.25], [3.01, 2.5, 30.45], [-1.18, 8.27, 29.5], [2.6, 2.32, 29.0], [-1.52, 8.29, 27.97], [4.73, 1.22, 28.13], [6.96, 0.06, 27.98], [3.24, 1.74, 27.71], [-0.08, 2.52, 27.66], [2.42, 0.49, 27.32], [6.22, 1.33, 28.22], [3.37, 2.82, 26.72], [2.47, 4.77, 44.39], [-0.16, 6.36, 43.07], [4.73, 3.74, 43.62], [-1.52, 6.89, 43.37], [3.23, 4.16, 43.34], [-0.11, 4.89, 42.9], [1.03, 7.17, 42.82], [-1.0, 3.6, 42.83], [3.31, 4.99, 41.99], [5.74, 3.35, 41.33], [2.98, 4.93, 40.5], [-0.66, 6.68, 40.47], [1.52, 5.42, 40.24], [-2.14, 7.05, 40.1], [3.05, 3.49, 39.94], [4.04, 5.79, 39.75], [0.72, 6.62, 39.71], [-0.69, 3.61, 38.89], [0.42, 6.46, 38.2], [-0.95, 3.54, 37.36], [2.45, 5.29, 37.3], [4.61, 3.99, 37.08], [0.98, 5.7, 36.98], [4.7, 6.48, 36.86], [0.11, 4.45, 36.67], [3.82, 5.22, 36.59], [0.96, 6.64, 35.75], [3.55, 5.1, 35.07], [0.7, 6.58, 34.23], [5.58, 3.93, 34.17], [-0.75, 7.03, 33.95], [4.11, 4.34, 33.85], [0.81, 5.12, 33.72], [1.75, 7.49, 33.54], [-0.06, 3.86, 33.45], [4.09, 5.28, 32.62], [-0.34, 3.74, 31.93], [3.85, 5.22, 31.09], [0.26, 6.97, 31.06], [2.42, 5.72, 30.78], [-1.21, 7.35, 30.73], [3.92, 3.74, 30.64], [4.95, 6.09, 30.43], [1.6, 6.91, 30.26], [0.3, 4.02, 29.55], [1.28, 6.83, 28.77], [-0.08, 4.06, 28.02], [3.3, 5.76, 27.75], [-1.51, 4.53, 27.86], [1.84, 6.17, 27.44], [-1.49, 6.94, 27.33], [0.97, 4.85, 27.24], [4.69, 5.6, 27.0], [1.71, 7.12, 26.28]], "largest_force_eV_per_A": 0.082}, "run_times": ["structure search with the learned potential PET-MAD and D3 (188 atoms): 795 s on 16 vCPUs (AMD EPYC).", "r²SCAN+rVV10 potentials and edges of a bulk crystal in our DFT code, 2 runs (9 to 32 atoms): 5 to 19 s each on 16 vCPUs (AMD EPYC, Intel Xeon).", "HSE06 band edges of a bulk crystal in our DFT code (32 atoms): 12 s on 60 vCPUs (AMD EPYC).", "HSE06 band edges of a bulk crystal in our DFT code (9 atoms): 9 s on 16 vCPUs (AMD EPYC).", "r²SCAN+rVV10 relaxation of a slab in our DFT code, 3 runs (80 to 188 atoms): 71 to 1,037 s each on 16 vCPUs (AMD EPYC).", "r²SCAN+rVV10 single point of a slab in our DFT code, 3 runs (80 to 188 atoms): 62 to 239 s each on 16 vCPUs (AMD EPYC, Intel Xeon)."]}